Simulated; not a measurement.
{"formula": "FeB12H12", "space_group": "P-1", "property": "effective masses", "method": {"name": "r²SCAN+rVV10 without spin–orbit coupling or phonons, as the bare bands' conductivity masses, averaged over each edge's carriers at 300 K", "program": "The DFT code and BoltzTraP2 26.3.1"}, "notes": ["A carrier's mass is the harmonic mean over directions.", "The distance to the next band is the least at one k-point, among the states within 0.1 eV of the edge.", "The moments are held in their order, which a real crystal may have lost at 300 K. Another order, even of nearly the same energy, can halve or double a heavy mass.", "Values are capped at 50 mₑ. A heavier mass is only rough, and the interpolation's noise can make it far too light.", "The remaining notes are on the crystal's structure and ground state.", "Without a U, the gap in r²SCAN+rVV10 of a compound with moments on an open d shell can be several times too narrow.", "r²SCAN+rVV10 can choose the wrong magnetic order, or give one to a crystal that really has none."], "caution": "Some of these results are doubtful; see the notes after them.", "values": {"electron_mass_mₑ": 34, "electron_masses_by_direction_mₑ": {"at 5° from b": 19, "at 4° from [10−1]": 37, "at 31° from the normal to the bc plane": "over 50"}, "electron_density_of_states_mass_mₑ": 13, "effective_density_of_conduction_states_at_300_K_per_cm3": 1.2e+21, "distance_to_the_next_conduction_band_of_its_spin_eV": 0.0, "hole_mass_mₑ": 13, "hole_masses_by_direction_mₑ": {"along b": 4.6, "at 11° from the normal to the bc plane": "over 50", "at 3° from the normal to the ab plane": "over 50"}, "hole_density_of_states_mass_mₑ": 17, "effective_density_of_valence_states_at_300_K_per_cm3": 1.8e+21, "distance_to_the_next_valence_band_of_its_spin_eV": 0.0}, "structure": {"cell": {"a": 6.499, "b": 6.666, "c": 11.423, "alpha": 80.45, "beta": 79.11, "gamma": 69.33}, "sites": [["Fe", "2i", 0.1876, 0.2028, 0.2374], ["B", "2i", 0.0372, 0.5694, 0.2021], ["B", "2i", 0.0402, 0.9331, 0.2958], ["B", "2i", 0.0542, 0.1486, 0.8189], ["B", "2i", 0.0564, 0.2866, 0.6695], ["B", "2i", 0.1849, 0.4806, 0.329], ["B", "2i", 0.1875, 0.6993, 0.0877], ["B", "2i", 0.1879, 0.7056, 0.3877], ["B", "2i", 0.1907, 0.9243, 0.1462], ["B", "2i", 0.3352, 0.472, 0.1796], ["B", "2i", 0.3382, 0.8355, 0.2733], ["B", "2i", 0.4297, 0.5533, 0.2943], ["B", "2i", 0.4316, 0.6919, 0.145], ["H", "2i", 0.0606, 0.8921, 0.6663], ["H", "2i", 0.0617, 0.5404, 0.8218], ["H", "2i", 0.1862, 0.3113, 0.3902], ["H", "2i", 0.1884, 0.6939, 0.9843], ["H", "2i", 0.1886, 0.7094, 0.4911], ["H", "2i", 0.1908, 0.093, 0.0845], ["H", "2i", 0.2206, 0.0425, 0.858], ["H", "2i", 0.224, 0.2818, 0.6052], ["H", "2i", 0.4009, 0.3121, 0.9192], ["H", "2i", 0.4046, 0.5533, 0.666], ["H", "2i", 0.4358, 0.297, 0.1417], ["H", "2i", 0.4371, 0.9455, 0.2969]], "relaxed_in": "r²SCAN+rVV10", "starting_structure": "a guess, made by putting other elements into another crystal's structure, and relaxing or resizing it with learned potentials"}, "ground_state": {"method": "r²SCAN+rVV10", "program": "dft", "energy_above_hull_meV_per_atom": 0, "magnetic_order": "antiferromagnetic"}, "notes_on_the_results": {"notes": ["Electrons: 18.8 mₑ at 5° from b, 37.3 at 4° from [10−1] and 110 at 31° from the normal to the bc plane, with a harmonic mean of 33.8. Their density-of-states mass, with all bands and valleys, is 12.9 mₑ. At the edge's own wavevector, the next band of its spin lies 0.04 eV higher. Among the states within 0.1 eV of the edge, that vertical distance falls to zero.", "Holes: 4.56 mₑ along b, 450 at 11° from the normal to the bc plane and 1400 at 3° from the normal to the ab plane, with a harmonic mean of 13.5. Their density-of-states mass, with all bands and valleys, is 17.2 mₑ. Two bands of one spin meet at the edge, to within 5 meV.", "The gap of these bands, 1.00 eV, is well under HSE06's, 3.40, but HSE06 can overstate the gaps of such compounds, so either may be the nearer.", "The magnetic cell is twice as large as the crystal's primitive cell. That folds the bands, so the next band can be the same one, brought from another wavevector.", "The remaining notes are on the crystal's structure and ground state.", "The crystal's relaxation began in space group C2/c with 50 atoms in the primitive cell, and didn't keep that symmetry."], "on_the_method": {"known_error": "We have no test on magnets or on bands as narrow as its electrons' and holes', whose masses depend strongly on the functional, and whose real carriers often hop as small polarons."}}, "run_times": {"this_property": ["r²SCAN+rVV10 single point with band energies, 5 runs (100 atoms, 48 k-points, spin-polarised): from 58 s (bands at 1 k-point) to 4.3 min (bands at 320 k-points) on 16 vCPUs (AMD EPYC), summing to 14 min.", "BoltzTraP2, band interpolation and Boltzmann transport (100 atoms, 12 bands, 258 irreducible k-points): 2 s on 4 vCPUs (AMD EPYC).", "Together these used 3.7 vCPU-hours."]}}